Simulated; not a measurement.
{"property": "local vibrational modes of a defect", "host": "4H-SiC", "formula": "SiC", "defect": "B on a site of C paired with Si on a site of C", "symbol": "B_C–Si_C", "charge": "+1", "space_group_of_the_host": "P6_3mc", "series": ["Local modes of B on a site of C paired with another defect, in 4H-SiC", "Local modes of B_C–Si_C in 4H-SiC, by charge", "Local modes of B_C–Si_C(+1) across hosts"], "method": "Every value is calculated by DFT, and not measured, in the plane-wave PAW program VASP 6.6.1, and is in the meta-GGA r²SCAN unless it's under another method's name. The cell has 96 sites, on the lattice of r²SCAN in our DFT code, with one mean-value k-point, a cutoff of 500 eV and the PAW files B_GW, C_GW_new and Si. Its charge has a uniform background, and its forces no correction for that. Each run began with a rough one in PBEsol, from neutral atoms, whose mismatch in charge can set off a BRMIX warning there. The form and spin that it starts from were the lowest at this charge in HSE06, in a search of many sites, shapes and spins in our DFT code, on an earlier build, in which this charge is stable for some Fermi levels. That leaves out states whose carrier spreads into the host's bands. Such a search misses a lower form in about 4% of cases. r²SCAN relaxed that start, and moved the light atom (B#1) by ±0.02 Å along three axes. The other force constants began as the perfect supercell's in r²SCAN, with guessed springs for new bonds. Those that a local mode needs were then calculated, by further moves along it, until at least 95% of it lay along calculated moves. That analysis is by our own code. To compare methods, the screened hybrid HSE06 and the GGAs PBEsol and RPBE were each set to relax the defect in that cell, and to move one light atom there along its stiffest axis. All keep that one lattice. Each method's own would change its values. There is no dispersion term, spin–orbit coupling, temperature or zero-point expansion of the lattice.", "lab_check": "For modes of heavier atoms, r²SCAN passed a check against 45 measured lines in semiconductors, with none in an oxide. It found no mode for one. Its harmonic values of the rest were 2.0% off on average and 9% at worst, and its changes between defects in one host were 8% off, with the right sign in 269 of the 270 that were over 3%. HSE06 was about 2% off, and PBEsol and RPBE 3 to 4% too low. Over both H and heavier atoms, 45 isotope shifts were 4.6% off. Most of the measured lines were read in abstracts, reviews and tables, and no mode in a gap of the host's bands was among them.", "known_error": "In 95 defects in oxides, nitrides and other crystals with wide gaps, a cell of about twice this size changed local modes by 0.5% on average and 2.6% at most, but for one that relaxed otherwise. A 2×2×2 k-mesh changed those of about 120 defects by 0.2% on average and 3% at most. Harder PAW files at 950 eV changed 115 defects' modes by 0.5% on average and 7% at most. Moving every atom changed three defects' by at most 0.2%. A mode near a band's edge can count as local in one cell and not in another, and one can be missed if it's weakly localised, above all in a gap, or if it lies mostly on a displaced neighbour. Under 1,000 cm⁻¹ HSE06's values, which come from its forces, are now and then rough. ", "definitions": "A local mode here lies outside the perfect crystal's phonon bands (over 1% above their top, or in a gap and 2.5% clear of them), and has at least 30% of its kinetic energy on the light atoms and their neighbours. The defect's other atoms may have modes of their own, which are given apart, and only where they were calculated and lie over 2% above the bands. The point group is that of the atoms within about 3 Å of the defect, to 0.05 Å. Modes that it makes degenerate are given as one, at their mean, since the cell's shape and its k-points can split them, and can lower the point group too. Wavenumbers are harmonic unless they're called anharmonic, and are for each element's commonest isotope. Whether a mode shows in infrared absorption or Raman scattering isn't calculated. A light atom's force constants and own wavenumbers are with every other atom held, along its three principal axes, and aren't lines of a spectrum. Its quartiles are those of the wavenumbers among which its kinetic energy along that axis is shared once all atoms move. Inside the host's bands these are rough, since they rest mostly on the perfect crystal's force constants, and are no sharp lines. A small v is a vacancy.", "structure_in_r²SCAN": {"shape": "One Si lies on a 4-fold site of C, with 4 Si at 2.16 to 2.28 Å and 1 B at 2.66 Å. One B lies on a 4-fold site of C, with 4 Si at 1.92 to 2.11 Å. Those two atoms are 2.66 Å apart.", "point_group": "C1", "atoms_Å": {"B#1": "0.000 0.000 0.000", "Si#2": "-1.660 -0.308 0.914", "Si#3": "1.636 -0.761 0.721", "Si#4": "0.019 0.176 -1.942", "Si#5": "-0.029 1.982 0.716", "Si#6": "-1.349 -2.294 -0.010"}, "largest_force_left_eV/Å": 0.004}, "electrons_in_r²SCAN": {"net_spin_μB": 0, "least_gap_within_one_spin_at_the_k_point_eV": 1.23, "energies_of_other_net_spins_above_it_unrelaxed_eV": {"2 μB": 1.08}}, "top_of_the_host's_phonon_bands_in_r²SCAN": "956 cm⁻¹, from the force constants of a perfect cell of 160 sites. Those lack the long-range field of the longest longitudinal optical waves, which may lie higher, or in a gap. Without that field a gap among the optical bands can also close, and a mode in it then isn't listed.", "local_modes": "In r²SCAN none was found about B#1, whose motion is shared among the host's own modes, or only weakly localised.", "light_atoms_in_r²SCAN": [{"atom": "B#1", "neighbours_Å": {"Si#2": 1.92, "Si#3": 1.943, "Si#4": 1.95, "Si#5": 2.108}, "principal_axes": [{"axis": "0.95 -0.29 -0.07", "force_constant_eV/Å²": 25.5, "own_wavenumber_cm⁻¹": 794, "quartiles_cm⁻¹": [800, 860, 880]}, {"axis": "0.02 -0.17 0.99", "force_constant_eV/Å²": 25.3, "own_wavenumber_cm⁻¹": 790, "quartiles_cm⁻¹": [800, 850, 870]}, {"axis": "0.30 0.94 0.15", "force_constant_eV/Å²": 9.55, "own_wavenumber_cm⁻¹": 486, "quartiles_cm⁻¹": [400, 510, 550]}]}], "own_wavenumber_of_B#1_along_its_stiffest_axis": {"by_method_cm⁻¹": {"r²SCAN": 794, "HSE06": 800, "PBEsol": 784, "RPBE": 790}, "methods'_range_as_%_of_their_mean": 2.0}, "bonds_by_method_Å": {"mean from B#1 to Si#2, Si#3 and Si#4": {"r²SCAN": 1.938, "HSE06": 1.943, "PBEsol": 1.942, "RPBE": 1.94}}, "host_crystal": {"primitive_cell_Å": ["3.0779 0.0000 0.0000", "-1.5390 2.6655 0.0000", "0.0000 0.0000 10.0772"], "supercell_matrices": {"96 sites": [[4, 2, 0], [-2, 2, 0], [1, 2, 1]]}}, "run_times": ["r²SCAN relaxation, force constants and local modes, in VASP, in the small cell (96 atoms): 711 s on 16 vCPUs (AMD EPYC).", "HSE06 relaxation and displacements, in VASP, in the small cell (96 atoms): 764 s on 32 vCPUs (Intel Xeon).", "PBEsol relaxation and displacements, in VASP, in the small cell (96 atoms): 310 s on 16 vCPUs (AMD EPYC).", "RPBE relaxation and displacements, in VASP, in the small cell (96 atoms): 202 s on 16 vCPUs (Intel Xeon).", "r²SCAN single point at another spin, in VASP, in the small cell (96 atoms): 120 s on 16 vCPUs (AMD EPYC)."]}